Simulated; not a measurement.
{"property": "ideal shear strength", "host": "NbN", "host_structure": "rock-salt", "load": "shear on (1 1 1) along [1 -1 0]", "series": ["Ideal strengths of rock-salt NbN", "The ideal strength of rock-salt crystals in shear on (1 1 1) along [1 -1 0]"], "definition": "The crystal's (1 1 1) planes, whose normal is z, are sheared evenly towards [1 -1 0], which is x, with its atoms and the other five stresses relaxed. The ideal strength is the first peak of the true stress against the engineering strain, along a path that keeps the cell's periodicity and the symmetry that the load leaves. It is an upper bound for a crystal with no defects, and real ones usually fail far below it.", "method": "r²SCAN, PBEsol and RPBE each relaxed the crystal and followed its own path, in VASP 6.6.1 (a patched build), in a cell of 2 atoms with 6,859 k-points and Methfessel–Paxton smearing of 0.2 eV. All values are from plane waves to 600 eV and the PAW datasets Nb_sv_GW and N_GW_new. Stresses were corrected for the basis's Pulay stress. An optimiser of ours relaxed whatever the load's symmetry leaves free, until what was left should change the stress by about 1% or 0.02 GPa, though a point, even the peak, can be some 6% high where the crystal is about to give way. The highest point was then nudged, within that symmetry, and relaxed again more tightly. A fall of under 2% or 0.12 GPa isn't counted as a peak. The peak is the highest calculated point, so its strain can be off by half a step, and its stress can be about 2% low. The runs had no spin, and at the highest stress a start from parallel moments found no lower state. There is no spin–orbit coupling, zero-point motion or temperature.", "known_errors": "On the cases calculated so far, the main method missed its check against published measurements, most of them taken from abstracts or at second hand: a crystal's lowest limit in shear differed from the stress at an indenter's first pop-in by 38% (1.9 GPa) at the median of 22 crystals, and was the higher in 12, and the order was right in 83% of the pairs whose measurements differ by over 30%. In a sample of cases, a finer k-mesh with less smearing moved most peaks by under 1%, but several metals' by up to 7%. Where a curve pauses, the mesh can also decide whether that pause counts as the first peak, and so change the value severalfold. Single points in a second code, our DFT code, on the same structures gave most peak stresses within 2%, and all over 1 GPa within 6%. A metal's first slope is less certain than its peak. ", "doubts": ["Some of these results are doubtful; see the notes after them."], "peak_stress_GPa": {"r2SCAN": 12.1, "PBEsol": 14.3, "RPBE": 12.1}, "agreement": "The methods span 2.2 GPa, or 17% of their mean size.", "strain_at_the_peak_percent": {"r2SCAN": 9.6, "PBEsol": 10.5, "RPBE": 10.5}, "how_the_path_ends": {"r2SCAN, PBEsol and RPBE": "The stress passes through a smooth peak."}, "earlier_instability": "Whether a distortion that the path forbids sets in earlier wasn't tested.", "peak_stress_over_modulus_under_this_load_r2SCAN": 0.09, "unstrained_crystal": {"space_group": "Fm-3m (225)", "conventional_cell_to_which_the_indices_refer": {"r2SCAN": {"a_ang": 4.411}, "PBEsol": {"a_ang": 4.381}, "RPBE": {"a_ang": 4.442}}, "modulus_under_this_load_from_the_elastic_constants_r2SCAN_GPa": 134, "the_same_from_a_parabola_through_the_path's_first_three_points_r2SCAN_GPa": 128, "structure_r2SCAN": {"cell_ang": [[-1.56, -0.9, 2.547], [1.56, -0.9, 2.547], [0.0, 1.801, 2.547]], "atoms_ang": ["Nb 0.000 0.000 0.000", "N 0.000 0.000 3.820"]}}, "path_r2SCAN": {"columns": ["strain_percent", "stress_GPa", "energy_meV_per_atom", "volume_change_percent", "strain_along_z_percent", "the_Nb–N_bond_that_stretches_most_ang"], "rows": ["0.0 | 0.0 | 0.0 | 0.0 | 0.0 | 2.206", "1.4 | 1.88 | 0.9 | 0.0 | 0.0 | 2.212", "3.5 | 5.03 | 5.7 | 0.0 | 0.2 | 2.222", "7.0 | 9.83 | 23.4 | 0.2 | 0.8 | 2.243", "8.8 | 11.7 | 35.8 | 0.3 | 1.3 | 2.254", "9.6 | 12.1 | 42.6 | 0.4 | 1.6 | 2.259", "10.5 | 11.7 | 49.3 | 0.4 | 2.2 | 2.262"]}, "path_PBEsol_strain_percent_and_stress_GPa": "0.0 0.0; 1.4 2.02; 3.5 5.41; 7.0 10.8; 8.8 13.0; 10.5 14.3; 11.4 14.2; 12.2 13.1; 14.0 13.5", "path_RPBE_strain_percent_and_stress_GPa": "0.0 0.0; 1.4 1.78; 3.5 4.72; 7.0 9.28; 8.8 11.1; 9.6 11.7; 10.5 12.1; 11.4 11.8; 12.2 10.4; 14.0 11.1", "at_the_highest_stress_r2SCAN": {"space_group": "P-1 (2)", "stresses_xx_yy_zz_yz_xz_xy_GPa_tension_positive": [-0.01, -0.01, -0.01, 0.0, 12.1, 0.0], "bonds_in_the_cell_with_their_lengths_unstrained_and_here_ang": ["2 Nb–N: 2.21 to 2.26", "2 Nb–N: 2.21 to 2.22", "2 Nb–N: 2.21 to 2.16"], "structure": {"cell_ang": [[-1.266, -0.92, 2.589], [1.861, -0.92, 2.589], [0.141, 1.74, 2.589]], "atoms_ang": ["Nb 0.000 0.000 0.000", "N 0.368 -0.050 3.883"]}}, "notes_on_the_results": {"doubts": ["In r²SCAN this structure is unstable, or nearly so, even with no load: its lowest phonon is 10.63i THz at q = (1, 0, 0), and its stiffness's least eigenvalue 65 GPa. So the values are those of a crystal that may distort only as far as its cell and symmetry allow."]}, "run_times": ["r²SCAN relaxation of the crystal, in VASP (2 atoms): 236 s on 16 vCPUs (AMD EPYC).", "r²SCAN relaxations along the path, in VASP, 3 runs (2 atoms): 579 to 1,477 s each on 16 vCPUs (AMD EPYC, Intel Xeon).", "r²SCAN single point at the peak, and a trial of moments, in VASP (2 atoms): 674 s on 16 vCPUs (Intel Xeon).", "r²SCAN phonons and stiffness of the unstrained crystal, in VASP (32 atoms): 1,717 s on 32 vCPUs (AMD EPYC).", "PBEsol relaxation of the crystal, in VASP (2 atoms): 28 s on 16 vCPUs (Intel Xeon).", "PBEsol relaxations along the path, in VASP, 2 runs (2 atoms): 509 to 1,405 s each on 16 vCPUs (AMD EPYC).", "RPBE relaxation of the crystal, in VASP (2 atoms): 28 s on 16 vCPUs (AMD EPYC).", "RPBE relaxations along the path, in VASP, 2 runs (2 atoms): 827 to 1,208 s each on 16 vCPUs (AMD EPYC, Intel Xeon)."]}